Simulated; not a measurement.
{"material": "Fm-3m TiN(100) on Pnma SrZrO₃(010)", "family": "metals on semiconductors and insulators", "design": {"substrate": "SrZrO3", "film": "TiN", "fit": 1}, "method": "One abrupt interface between two stoichiometric slabs in vacuum, at 0 K, with the film strained to the substrate. Indices are on the axes of each space group's standard setting. Each crystal was relaxed beforehand in r²SCAN+rVV10 in VASP. The learned potential PET-MAD ranked its faces and endings, and with D3 chose the arrangement, and but for magnetic metals and some other magnets set the film's thinning and inner displacements and each slab's far face, which DFT holds as they are. r²SCAN+rVV10 in our DFT code (PAW, 480 eV, dipole correction) relaxed up to 6 Å on each side of the interface, and the same atoms of each slab alone, for up to three pairs of endings. The values are those of the pair with the highest work of separation less the cost of its two cuts, which is the potential's less what the bare slabs gain in DFT. Band edges are those of the unstrained bulk crystals in HSE06, plus any spin–orbit shift from r²SCAN in VASP, lined up by the atoms' potentials in each slab's middle, and followed to the interface along any field there.", "check_against_measurements": {"summary": "The barriers were compared with published measurements on 249 pairs, whatever face was measured and with a pair's two barriers related by its measured gap, and were 0.45 eV off for electrons and 0.53 for holes (root mean square), with the largest misses on wide gaps. Their differences between two substrates under one metal beat predicting none, though for electrons only narrowly without the gaps of over 5 eV, but those between two metals on one substrate didn't: they were 0.44 eV off against 0.38, though 70% of those measured at 0.2 eV or more had the right sign. The works were compared with those of 62 pairs, mostly from liquid drops on ceramics or glass and then raised by 28% (the median by which the solid metals' calculated surface energies exceed their liquids' measured surface tensions), and were 0.76 J/m² too high on average, most of all on nitrides, SiC and diamond, and their differences were worse than predicting none (1.04 against 0.54 J/m²). The dipole is unchecked. Where two metals' barriers were calculated to differ by 0.65 eV or more, the measured difference was typically a third of that, so a ranking of metals is the calculation's, and may not hold in real contacts. The 25 electron barriers that were calculated at 0.6 eV or less, with 1.5 eV or more for holes, were 0.5 eV too low on average. About a fifth of the library was added after this comparison: most of its magnets, ordered alloys and semimetals, every crystal of over 24 atoms, and those with Pr, Nd or a noble gas. Eleven electron barriers with those metals, seven of them Cr's, were then 0.77 eV off, or 0.43 without Cr on BN, which was 2.2 eV too low. Three more were stopped unfinished.", "properties": {"electron barrier": {"bar": "missed, with an error in a change of substrate of 0.63 eV, against a bar of 0.40 and 1.31 for predicting no change", "least_change_taken_as_resolved": "0.65 eV"}, "hole barrier": {"bar": "missed, with an error in a change of substrate of 0.80 eV, against a bar of 0.40 and 1.71 for predicting no change", "least_change_taken_as_resolved": "0.8 eV"}}, "failed": {"a barrier's change between two metals on one substrate": "an error of 0.44 eV, against a bar of 0.40 and 0.38 for predicting no change", "work of separation": "an error in a change of 1.04 J/m², against a bar of 0.45 and 0.54 for predicting no change"}}, "known_limit": "Against measurements of liquid metals on crystals with a gap, this method's works of separation did worse than predicting no change. They are those of ideal, clean faces, and can be many times the measured ones, above all on diamond, SiC and nitrides.", "warnings": ["Nothing tests how far the two crystals would react in time, or whether this interface could be grown. Other faces, endings or oxygen contents can give very different values."], "substrate": {"formula": "SrZrO3", "space_group": "Pnma", "lattice_lengths_A": [5.826, 8.203, 5.782], "face": "(010)", "cells_in_the_ending": 1, "outer_planes_before_relaxing": "O₂, Zr₂ at 0.3 Å, O₂ at 0.6 Å, Sr₂O₂ at 2.4 Å", "on_the_relaxed_bare_face": "each element's outermost atom lies at a depth of 0.0 Å for O, 0.3 Å for Zr and 2.1 Å for Sr", "hse06_gap_eV": 5.3, "r2scan_rvv10_gap_without_spin_orbit_coupling_eV": 4.28, "spin_orbit_coupling_included": true, "bare_ionisation_energy_eV": 6.74, "bare_electron_affinity_eV": 1.43}, "film": {"formula": "TiN", "space_group": "Fm-3m", "lattice_lengths_A": [4.233, 4.233, 4.233], "face": "(100)", "cells_in_the_ending": 1, "outer_planes_before_relaxing": "TiN, TiN at 2.1 Å", "on_the_relaxed_bare_face": "each element's outermost atom lies at a depth of 0.0 Å for N and 0.2 Å for Ti", "note": "The lattice lengths are the unstrained crystal's, and the bare levels the strained film's.", "bare_work_function_eV": 2.77}, "fit": "4 cells of TiN(100) on 1 of SrZrO₃(010), with [01-1] along [001], in 33.7 Å² and 98 atoms; the film is strained by −2.7% and −3.4% in the plane and +1.2% along its normal", "values": {"electron_barrier_eV": 1.04, "hole_barrier_eV": 4.26, "work_of_separation_J_per_m2": 2.31, "shortest_distance_across_A": 2.11, "interface_dipole_eV": 0.3}, "standard_errors": {}, "definitions": {"electron_barrier_eV": "The substrate's conduction edge less the Fermi level.", "hole_barrier_eV": "The Fermi level less the substrate's valence edge.", "work_of_separation_J_per_m2": "The energy to part the interface into two relaxed slabs, with the film still strained.", "shortest_distance_across_A": "The shortest distance between an atom of the substrate and one of the film.", "interface_dipole_eV": "How far joining raises the film's levels against the substrate's, from where a common vacuum level puts them."}, "search": ["the learned potential PET-MAD, with D3's dispersion, relaxed 32 placings of 2 pairs of endings, and has a work of separation of 2.24 J/m² for this one", "SrZrO₃ ends, before relaxing and in one cell of its face, in O₂, Zr₂ at 0.3 Å, O₂ at 0.6 Å, Sr₂O₂ at 2.4 Å", "TiN ends, before relaxing and in one cell of its face, in TiN, TiN at 2.1 Å"], "other_endings": ["in the same DFT with SrZrO₃ ending in Sr₂O₂, O₂ at 1.7 Å, Zr₂ at 2.1 Å, O₂ at 2.4 Å, which ranks 1.41 J/m² behind: electron barrier 0.47 eV, hole barrier 4.84 eV, dipole +2.33 eV and work of separation 0.91 J/m², with a bare ionisation energy of 5.28 eV for SrZrO₃ and Ti–O nearest across (its joined cell's furthest atom, of Ti, moved 0.25 Å)"], "bonding": "shortest distance across 2.11 Å (Ti–O, the film's atom first); contacts within 1.17 times their covalent radii and 0.7 Å of both atoms' shortest: Ti–O 11.9 per nm² at 2.11–2.38 Å, N–Zr 5.9 per nm² at 2.22 Å", "structure": {"cell_A": [[5.782, 0.0, 0.0], [0.0, 5.826, 0.0], [0.0, 0.0, 44.8]], "symbols": "Sr Sr O O O O Zr Zr O O Sr Sr O O O O Zr Zr O O Sr Sr O O O O Zr Zr O O Sr Sr O O O O Zr Zr O O Sr Sr O O O O Zr Zr O O Ti N Ti N Ti N Ti N Ti N Ti N Ti N Ti N Ti N Ti N Ti N Ti N Ti N Ti N Ti N Ti N Ti N Ti N Ti N Ti N Ti N Ti N Ti N Ti N", "substrate_atoms": 50, "positions_from_the_learned_potential_A": [[3.01, 0.24, 6.82], [5.67, 3.15, 6.82], [3.27, 2.74, 6.67], [5.4, 5.65, 6.67], [1.16, 1.74, 8.42], [1.73, 4.65, 8.42], [0.01, 0.02, 8.67], [2.88, 2.93, 8.67], [4.62, 4.08, 8.97], [4.06, 1.17, 8.97], [2.91, 5.64, 10.78], [5.76, 2.73, 10.78], [2.48, 3.03, 10.77], [0.41, 0.12, 10.77], [4.12, 1.24, 12.49], [4.55, 4.15, 12.49], [2.89, 2.91, 12.81], [0.0, 0.0, 12.81], [1.66, 4.59, 13.12], [1.23, 1.67, 13.12], [2.86, 0.18, 14.86], [0.04, 3.09, 14.86], [3.31, 2.81, 14.86], [5.36, 5.72, 14.86], [1.23, 1.67, 16.6], [1.66, 4.59, 16.6], [0.0, 0.0, 16.91], [2.89, 2.91, 16.91], [4.55, 4.15, 17.22], [4.12, 1.24, 17.22], [2.93, 5.65, 18.96], [5.75, 2.74, 18.96], [2.47, 3.02, 18.96], [0.42, 0.11, 18.96], [4.1, 1.22, 20.73], [4.57, 4.13, 20.73], [2.88, 2.9, 20.99], [0.01, 5.81, 20.99], [1.69, 4.61, 21.33], [1.2, 1.7, 21.33], [2.89, 0.13, 23.12], [0.0, 3.05, 23.12], [3.27, 2.83, 23.04], [5.4, 5.74, 23.04], [1.43, 1.5, 24.92], [1.46, 4.42, 24.93], [5.77, 0.04, 25.05], [2.9, 2.95, 25.05], [4.36, 4.37, 25.26], [4.31, 1.45, 25.26], [2.89, 2.93, 37.91], [1.45, 4.39, 38.13], [1.44, 4.39, 35.88], [2.89, 2.93, 35.9], [2.89, 2.94, 33.78], [1.45, 4.39, 33.75], [1.44, 4.39, 31.61], [2.89, 2.93, 31.63], [2.89, 2.93, 29.45], [1.45, 4.39, 29.5], [1.45, 4.4, 27.44], [2.88, 2.93, 27.29], [0.0, 2.93, 37.91], [4.34, 4.39, 38.13], [4.33, 4.39, 35.88], [0.0, 2.93, 35.9], [0.0, 2.94, 33.78], [4.34, 4.39, 33.75], [4.34, 4.39, 31.61], [0.0, 2.93, 31.65], [5.78, 2.93, 29.5], [4.34, 4.39, 29.5], [4.34, 4.39, 27.38], [0.01, 2.93, 27.39], [2.89, 0.02, 37.91], [1.45, 1.48, 38.13], [1.44, 1.48, 35.88], [2.89, 0.02, 35.9], [2.89, 0.02, 33.78], [1.45, 1.48, 33.75], [1.45, 1.48, 31.61], [2.89, 0.02, 31.65], [2.89, 0.02, 29.5], [1.45, 1.48, 29.51], [1.44, 1.48, 27.45], [2.89, 0.02, 27.39], [0.0, 0.02, 37.91], [4.34, 1.48, 38.13], [4.33, 1.48, 35.88], [0.0, 0.02, 35.9], [0.0, 0.02, 33.78], [4.34, 1.48, 33.75], [4.34, 1.48, 31.62], [0.0, 0.02, 31.63], [5.78, 0.02, 29.45], [4.34, 1.48, 29.5], [4.33, 1.47, 27.38], [0.01, 0.02, 27.29]], "relaxed_positions_A": [[3.01, 0.24, 6.82], [5.67, 3.15, 6.82], [3.27, 2.74, 6.67], [5.4, 5.65, 6.67], [1.16, 1.74, 8.42], [1.73, 4.65, 8.42], [0.01, 0.02, 8.67], [2.88, 2.93, 8.67], [4.62, 4.08, 8.97], [4.06, 1.17, 8.97], [2.91, 5.64, 10.78], [5.76, 2.73, 10.78], [2.48, 3.03, 10.77], [0.41, 0.12, 10.77], [4.12, 1.24, 12.49], [4.55, 4.15, 12.49], [2.89, 2.91, 12.81], [0.0, 0.0, 12.81], [1.66, 4.59, 13.12], [1.23, 1.67, 13.12], [2.86, 0.18, 14.86], [0.04, 3.09, 14.86], [3.31, 2.81, 14.86], [5.36, 5.72, 14.86], [1.23, 1.67, 16.6], [1.66, 4.59, 16.6], [0.0, 0.0, 16.91], [2.89, 2.91, 16.91], [4.55, 4.15, 17.22], [4.12, 1.24, 17.22], [2.93, 5.65, 18.96], [5.75, 2.74, 18.96], [2.47, 3.02, 18.96], [0.42, 0.11, 18.96], [4.1, 1.22, 20.72], [4.57, 4.14, 20.72], [2.87, 2.9, 21.0], [0.02, 5.81, 21.0], [1.7, 4.63, 21.32], [1.18, 1.72, 21.32], [2.9, 0.1, 23.14], [-0.01, 3.02, 23.14], [3.24, 2.85, 23.05], [5.43, 5.76, 23.05], [1.44, 1.49, 25.0], [1.45, 4.4, 25.0], [5.77, 0.03, 25.08], [2.9, 2.94, 25.08], [4.34, 4.39, 25.24], [4.33, 1.47, 25.24], [2.89, 2.93, 37.93], [1.44, 4.39, 38.15], [1.44, 4.39, 35.9], [2.89, 2.93, 35.92], [2.89, 2.94, 33.8], [1.44, 4.39, 33.77], [1.44, 4.39, 31.62], [2.89, 2.94, 31.62], [2.89, 2.94, 29.39], [1.44, 4.39, 29.48], [1.44, 4.39, 27.37], [2.89, 2.94, 27.3], [-0.0, 2.93, 37.93], [4.33, 4.39, 38.15], [4.33, 4.39, 35.9], [-0.0, 2.93, 35.92], [-0.0, 2.94, 33.8], [4.34, 4.39, 33.77], [4.34, 4.39, 31.62], [-0.0, 2.94, 31.67], [5.78, 2.94, 29.54], [4.33, 4.39, 29.49], [4.34, 4.39, 27.35], [0.0, 2.94, 27.41], [2.89, 0.02, 37.93], [1.44, 1.48, 38.15], [1.44, 1.48, 35.9], [2.89, 0.02, 35.92], [2.89, 0.02, 33.8], [1.44, 1.48, 33.77], [1.44, 1.48, 31.62], [2.89, 0.02, 31.67], [2.89, 0.02, 29.54], [1.44, 1.48, 29.48], [1.44, 1.48, 27.37], [2.88, 0.02, 27.41], [-0.0, 0.02, 37.93], [4.33, 1.48, 38.15], [4.33, 1.48, 35.9], [-0.0, 0.02, 35.92], [-0.0, 0.02, 33.8], [4.34, 1.48, 33.77], [4.33, 1.48, 31.62], [-0.0, 0.02, 31.62], [5.78, 0.02, 29.39], [4.33, 1.48, 29.49], [4.33, 1.48, 27.35], [0.0, 0.02, 27.3]], "largest_force_eV_per_A": 0.045}, "run_times": ["structure search with the learned potential PET-MAD and D3 (98 atoms): 136 s on 16 vCPUs (AMD EPYC).", "r²SCAN+rVV10 potentials and edges of a bulk crystal in our DFT code (20 atoms): 7 s on 16 vCPUs (AMD EPYC).", "HSE06 band edges of a bulk crystal in our DFT code (20 atoms): 8 s on 60 vCPUs (AMD EPYC).", "r²SCAN+rVV10 relaxation of a slab in our DFT code (98 atoms): 399 s on 16 vCPUs (AMD EPYC).", "r²SCAN+rVV10 single point of a slab in our DFT code, 5 runs (48 to 98 atoms): 40 to 257 s each on 16 vCPUs (AMD EPYC).", "r²SCAN+rVV10 relaxation of a slab in our DFT code, 4 runs (48 to 98 atoms): 59 to 359 s each on 16 vCPUs (AMD EPYC, Intel Xeon)."]}